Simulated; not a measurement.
{"material": "Fd-3m ZnGa₂O₄(110) on F-43m ZnSe(110)", "family": "junctions of semiconductors and insulators", "design": {"substrate": "ZnSe", "film": "ZnGa2O4", "fit": 1}, "method": "One abrupt interface between two stoichiometric slabs in vacuum, at 0 K, with the film strained to the substrate. Indices are on the axes of each space group's standard setting. Each crystal was relaxed beforehand in r²SCAN+rVV10 in VASP. The learned potential PET-MAD ranked its faces and endings, and with D3 chose the arrangement, and but for magnetic metals and some other magnets set the film's thinning and inner displacements and each slab's far face, which DFT holds as they are. r²SCAN+rVV10 in our DFT code (PAW, 480 eV, dipole correction) relaxed up to 6 Å on each side of the interface, and the same atoms of each slab alone, for up to three pairs of endings. The values are those of the pair with the highest work of separation less the cost of its two cuts, which is the potential's less what the bare slabs gain in DFT. Band edges are those of the unstrained bulk crystals in HSE06, plus any spin–orbit shift from r²SCAN in VASP, lined up by the atoms' potentials in each slab's middle, and followed to the interface along any field there.", "check_against_measurements": {"summary": "The valence offsets were compared with published measurements on 103 pairs, whatever face was measured, and the conduction offsets on 40, many of them derived from measured gaps. They were 0.91 and 0.93 eV off (root mean square). Half of the valence offsets were within 0.38 eV, but 19 missed by over 1 eV, and the worst by 3.9 eV. Sorted afterwards, those with a face that is said to be made neutral by a partly filled plane, or with a warning of a field, did no better than predicting no change, and those with a gap of over 6 eV were about 1.2 eV off. The work and the dipole are unchecked. About a fifth of the library was added after this comparison: most of its magnets, ordered alloys and semimetals, every crystal of over 24 atoms, and those with Pr, Nd or a noble gas.", "properties": {"valence offset": {"bar": "missed, with a mean error in a change of 0.92 eV, against a bar of 0.35 and 1.76 for predicting no change", "least_change_taken_as_resolved": "0.95 eV"}, "conduction offset": {"bar": "missed, with a mean error in a change of 0.70 eV, against a bar of 0.35 and 1.42 for predicting no change", "least_change_taken_as_resolved": "0.95 eV"}}}, "known_limit": "Our DFT code often warns that a k-mesh, which is shifted off Γ, lacks the crystal's symmetry. For 107 bulk crystals with that warning, the HSE06 gaps were within 0.1 eV of VASP's. Its effect on the slabs is untested.", "warnings": ["Nothing tests how far the two crystals would react in time, or whether this interface could be grown. Other faces, endings or oxygen contents can give very different values."], "caution": "Some of these results are doubtful; see the notes after them.", "substrate": {"formula": "ZnSe", "space_group": "F-43m", "lattice_lengths_A": [5.645, 5.645, 5.645], "face": "(110)", "cells_in_the_ending": 1, "outer_planes_before_relaxing": "ZnSe, ZnSe at 2.0 Å", "on_the_relaxed_bare_face": "each element's outermost atom lies at a depth of 0.0 Å for Se and 0.6 Å for Zn", "hse06_gap_eV": 2.34, "r2scan_rvv10_gap_without_spin_orbit_coupling_eV": 1.87, "spin_orbit_coupling_included": true, "bare_ionisation_energy_eV": 6.18, "bare_electron_affinity_eV": 3.84}, "film": {"formula": "ZnGa2O4", "space_group": "Fd-3m", "lattice_lengths_A": [8.322, 8.322, 8.322], "face": "(110)", "cells_in_the_ending": 1, "outer_planes_before_relaxing": "GaO₂, Zn₂Ga₂O₄ at 1.6 Å, Ga₂O₄ at 3.1 Å (the cut goes through a plane of Ga₂O₄, and leaves it partly filled, with GaO₂)", "on_the_relaxed_bare_face": "each element's outermost atom lies at a depth of 0.0 Å for O, 0.5 Å for Ga and 1.5 Å for Zn", "note": "The lattice lengths are the unstrained crystal's, and the bare levels the strained film's.", "hse06_gap_eV": 4.42, "r2scan_rvv10_gap_without_spin_orbit_coupling_eV": 3.2, "spin_orbit_coupling_included": true, "bare_ionisation_energy_eV": 8.59, "bare_electron_affinity_eV": 4.17}, "fit": "1 cell of ZnGa₂O₄(110) on 2 of ZnSe(110), with [1-10] along [001], in 45.1 Å² and 138 atoms; the film is strained by −4.1% and −4.1% in the plane and +3.6% along its normal", "values": {"valence_offset_eV": -2.51, "conduction_offset_eV": -0.44, "work_of_separation_J_per_m2": 1.0, "shortest_distance_across_A": 1.97, "interface_dipole_eV": -0.11, "alignment": "staggered (type II), with the lower conduction edge in ZnGa₂O₄ and the higher valence edge in ZnSe"}, "standard_errors": {}, "definitions": {"valence_offset_eV": "The film's valence edge less the substrate's.", "conduction_offset_eV": "The film's conduction edge less the substrate's.", "work_of_separation_J_per_m2": "The energy to part the interface into two relaxed slabs, with the film still strained.", "shortest_distance_across_A": "The shortest distance between an atom of the substrate and one of the film.", "interface_dipole_eV": "How far joining raises the film's levels against the substrate's, from where a common vacuum level puts them."}, "search": ["the learned potential PET-MAD, with D3's dispersion, relaxed 32 placings, and has a work of separation of 1.03 J/m² for this one", "ZnSe ends, before relaxing and in one cell of its face, in ZnSe, ZnSe at 2.0 Å", "ZnGa₂O₄ ends, before relaxing and in one cell of its face, in GaO₂, Zn₂Ga₂O₄ at 1.6 Å, Ga₂O₄ at 3.1 Å (the cut goes through a plane of Ga₂O₄, and leaves it partly filled, with GaO₂)"], "other_endings": [], "bonding": "shortest distance across 1.97 Å (O–Zn, the film's atom first); contacts within 1.17 times their covalent radii and 0.7 Å of both atoms' shortest: O–Zn 4.4 per nm² at 1.97–2.12 Å", "structure": {"cell_A": [[0.0, 5.645, 0.0], [-7.983, 0.0, 0.0], [0.0, 0.0, 56.0]], "symbols": "Zn Se Zn Se Zn Se Zn Se Zn Se Zn Se Zn Se Zn Se Zn Se Zn Se Zn Se Zn Se Zn Se Zn Se Zn Se Zn Se Zn Se Zn Se Zn Se Zn Se O Ga O Zn Zn Ga Ga O O O O O O Ga Ga O O Zn Zn Ga Ga O O O O O O Ga Ga O O Zn Zn Ga Ga O O O O O O Ga Ga O O Zn Zn Ga Ga O O O O O O Ga Ga O O Zn Zn Ga Ga O O O O O O Ga Ga O O Zn Zn Ga Ga O O O O O O Ga Ga O O Zn Zn Ga Ga O O O O O Ga O", "substrate_atoms": 40, "positions_from_the_learned_potential_A": [[-2.0, 3.24, 8.02], [-0.0, 4.36, 7.39], [-3.99, 5.63, 9.46], [-2.0, 1.41, 9.56], [-1.99, 2.83, 11.56], [-3.99, 4.25, 11.51], [-3.99, 0.0, 13.53], [-2.0, 1.41, 13.53], [-2.0, 2.82, 15.52], [-3.99, 4.23, 15.52], [-3.99, 0.0, 17.52], [-2.0, 1.41, 17.52], [-2.0, 2.82, 19.52], [-3.99, 4.23, 19.52], [-3.99, 0.01, 21.5], [-1.99, 1.41, 21.49], [-2.0, 2.79, 23.53], [-3.98, 4.24, 23.46], [-3.86, 0.14, 25.36], [-2.01, 1.62, 25.6], [-5.99, 3.24, 8.02], [-3.99, 4.36, 7.39], [-7.98, 5.63, 9.46], [-5.99, 1.41, 9.56], [-5.99, 2.83, 11.56], [-7.98, 4.25, 11.51], [0.0, 0.0, 13.53], [-5.99, 1.41, 13.53], [-5.99, 2.82, 15.52], [0.0, 4.23, 15.52], [0.0, 0.0, 17.52], [-5.99, 1.41, 17.52], [-5.99, 2.82, 19.52], [0.0, 4.23, 19.52], [-7.97, 0.01, 21.51], [-5.98, 1.43, 21.53], [-5.95, 2.81, 23.57], [-7.97, 4.22, 23.48], [-0.18, 0.18, 25.27], [-6.0, 1.47, 25.63], [-4.49, 4.64, 48.61], [-6.15, 4.62, 48.13], [-0.04, 4.62, 48.15], [-3.31, 4.62, 47.13], [-5.26, 1.79, 46.53], [-0.34, 3.31, 46.71], [-0.34, 0.29, 46.71], [-6.36, 0.31, 46.75], [-2.15, 0.47, 46.74], [-6.35, 3.28, 46.76], [-2.15, 3.13, 46.74], [-0.12, 4.62, 45.32], [-0.27, 1.8, 45.5], [-2.25, 1.8, 45.37], [-6.2, 4.62, 45.19], [-4.3, 4.62, 45.13], [-4.14, 1.8, 45.07], [-7.32, 1.8, 43.75], [-1.19, 4.62, 43.69], [-4.18, 0.37, 43.74], [-4.18, 3.22, 43.74], [-2.26, 3.05, 43.74], [-6.15, 3.32, 43.72], [-2.26, 0.54, 43.74], [-6.15, 0.27, 43.72], [-4.14, 1.8, 42.37], [-4.27, 4.62, 42.37], [-6.2, 4.62, 42.22], [-2.21, 1.8, 42.22], [-0.28, 1.8, 42.06], [-0.15, 4.62, 42.06], [-3.29, 4.62, 40.69], [-5.12, 1.8, 40.69], [-0.21, 3.21, 40.69], [-0.21, 0.39, 40.69], [-6.25, 0.25, 40.69], [-2.16, 0.52, 40.69], [-6.26, 3.34, 40.69], [-2.15, 3.07, 40.69], [-0.15, 4.62, 39.32], [-0.28, 1.8, 39.32], [-2.21, 1.8, 39.17], [-6.2, 4.62, 39.17], [-4.27, 4.62, 39.01], [-4.14, 1.8, 39.01], [-7.28, 1.79, 37.64], [-1.13, 4.62, 37.64], [-4.2, 0.39, 37.64], [-4.2, 3.21, 37.64], [-2.26, 3.07, 37.64], [-6.15, 3.34, 37.64], [-2.27, 0.52, 37.64], [-6.14, 0.25, 37.64], [-4.14, 1.8, 36.27], [-4.27, 4.62, 36.27], [-6.2, 4.62, 36.12], [-2.21, 1.8, 36.12], [-0.28, 1.8, 35.96], [-0.15, 4.62, 35.96], [-3.29, 4.62, 34.59], [-5.12, 1.8, 34.59], [-0.21, 3.21, 34.59], [-0.21, 0.39, 34.59], [-6.25, 0.25, 34.59], [-2.16, 0.52, 34.59], [-6.26, 3.34, 34.59], [-2.15, 3.07, 34.59], [-0.15, 4.62, 33.22], [-0.28, 1.8, 33.22], [-2.21, 1.8, 33.07], [-6.2, 4.62, 33.07], [-4.27, 4.62, 32.91], [-4.14, 1.8, 32.91], [-7.3, 1.8, 31.55], [-1.19, 4.62, 31.6], [-4.19, 0.39, 31.55], [-4.19, 3.21, 31.55], [-2.27, 3.05, 31.53], [-6.14, 3.32, 31.56], [-2.27, 0.54, 31.53], [-6.14, 0.27, 31.57], [-4.16, 1.8, 30.15], [-4.29, 4.61, 30.17], [-6.2, 4.62, 30.11], [-2.24, 1.81, 29.94], [-0.23, 1.82, 29.8], [-0.12, 4.61, 29.95], [-3.27, 4.61, 28.44], [-5.22, 1.83, 28.57], [-0.31, 3.3, 28.56], [-0.31, 0.32, 28.62], [-6.31, 0.29, 28.6], [-2.12, 0.47, 28.59], [-6.35, 3.33, 28.5], [-2.11, 3.12, 28.56], [-0.02, 4.7, 27.08], [-6.1, 4.69, 27.16], [-4.34, 4.57, 26.83]], "relaxed_positions_A": [[-2.0, 3.24, 8.02], [-0.0, 4.36, 7.39], [-3.99, 5.63, 9.46], [-2.0, 1.41, 9.56], [-1.99, 2.83, 11.56], [-3.99, 4.25, 11.51], [-3.99, 0.0, 13.53], [-2.0, 1.41, 13.53], [-2.0, 2.82, 15.52], [-3.99, 4.23, 15.52], [-3.99, 0.0, 17.52], [-2.0, 1.41, 17.52], [-2.0, 2.82, 19.52], [-3.99, 4.23, 19.52], [-3.99, 0.01, 21.49], [-1.98, 1.41, 21.51], [-1.99, 2.79, 23.53], [-3.97, 4.25, 23.47], [-3.87, 0.13, 25.36], [-2.02, 1.62, 25.63], [-5.99, 3.24, 8.02], [-3.99, 4.36, 7.39], [-7.98, 5.63, 9.46], [-5.99, 1.41, 9.56], [-5.99, 2.83, 11.56], [-7.98, 4.25, 11.51], [0.0, 0.0, 13.53], [-5.99, 1.41, 13.53], [-5.99, 2.82, 15.52], [0.0, 4.23, 15.52], [0.0, 0.0, 17.52], [-5.99, 1.41, 17.52], [-5.99, 2.82, 19.52], [0.0, 4.23, 19.52], [-7.97, 0.01, 21.5], [-5.98, 1.43, 21.54], [-5.94, 2.82, 23.55], [-7.96, 4.22, 23.5], [-0.21, 0.16, 25.29], [-6.0, 1.49, 25.67], [-4.5, 4.64, 48.6], [-6.17, 4.62, 48.12], [-0.06, 4.62, 48.14], [-3.32, 4.62, 47.12], [-5.27, 1.79, 46.52], [-0.35, 3.31, 46.71], [-0.36, 0.28, 46.7], [-6.37, 0.31, 46.74], [-2.16, 0.47, 46.73], [-6.36, 3.28, 46.75], [-2.16, 3.13, 46.73], [-0.13, 4.62, 45.31], [-0.28, 1.8, 45.49], [-2.26, 1.8, 45.36], [-6.21, 4.62, 45.18], [-4.31, 4.62, 45.13], [-4.15, 1.8, 45.06], [-7.33, 1.8, 43.75], [-1.2, 4.62, 43.69], [-4.19, 0.37, 43.73], [-4.19, 3.22, 43.73], [-2.27, 3.05, 43.73], [-6.16, 3.32, 43.71], [-2.27, 0.54, 43.74], [-6.16, 0.27, 43.71], [-4.15, 1.8, 42.36], [-4.28, 4.62, 42.36], [-6.21, 4.62, 42.21], [-2.22, 1.8, 42.21], [-0.29, 1.8, 42.05], [-0.16, 4.62, 42.05], [-3.3, 4.62, 40.68], [-5.13, 1.8, 40.68], [-0.22, 3.21, 40.68], [-0.22, 0.38, 40.68], [-6.26, 0.25, 40.68], [-2.17, 0.52, 40.68], [-6.27, 3.34, 40.68], [-2.16, 3.07, 40.68], [-0.16, 4.62, 39.31], [-0.29, 1.8, 39.31], [-2.22, 1.8, 39.16], [-6.21, 4.62, 39.16], [-4.28, 4.62, 39.0], [-4.15, 1.79, 39.0], [-7.29, 1.79, 37.63], [-1.14, 4.62, 37.63], [-4.22, 0.38, 37.63], [-4.22, 3.21, 37.63], [-2.27, 3.07, 37.63], [-6.16, 3.34, 37.63], [-2.28, 0.52, 37.63], [-6.15, 0.25, 37.63], [-4.15, 1.8, 36.26], [-4.28, 4.62, 36.26], [-6.21, 4.62, 36.11], [-2.22, 1.8, 36.11], [-0.29, 1.8, 35.95], [-0.16, 4.62, 35.95], [-3.3, 4.62, 34.58], [-5.13, 1.8, 34.58], [-0.22, 3.21, 34.58], [-0.22, 0.38, 34.58], [-6.26, 0.25, 34.58], [-2.17, 0.52, 34.58], [-6.27, 3.34, 34.58], [-2.16, 3.07, 34.58], [-0.16, 4.62, 33.22], [-0.29, 1.8, 33.22], [-2.22, 1.8, 33.06], [-6.21, 4.62, 33.06], [-4.28, 4.62, 32.9], [-4.15, 1.79, 32.9], [-7.31, 1.79, 31.53], [-1.2, 4.62, 31.58], [-4.2, 0.39, 31.53], [-4.2, 3.21, 31.54], [-2.28, 3.06, 31.54], [-6.16, 3.33, 31.56], [-2.28, 0.54, 31.54], [-6.16, 0.26, 31.57], [-4.18, 1.8, 30.14], [-4.3, 4.61, 30.17], [-6.21, 4.62, 30.1], [-2.26, 1.8, 29.93], [-0.25, 1.81, 29.8], [-0.13, 4.61, 29.95], [-3.28, 4.61, 28.42], [-5.18, 1.83, 28.48], [-0.32, 3.29, 28.55], [-0.31, 0.32, 28.61], [-6.31, 0.29, 28.61], [-2.13, 0.46, 28.6], [-6.35, 3.33, 28.52], [-2.12, 3.12, 28.57], [-0.03, 4.7, 27.09], [-6.11, 4.69, 27.17], [-4.36, 4.55, 26.82]], "largest_force_eV_per_A": 0.038}, "notes_on_the_results": {"warnings": ["ZnGa₂O₄'s bare levels, and so the dipole, are those of its partly filled plane, and may be far from a real surface's. So may the line-up, where the crystals hardly bond."]}, "run_times": ["structure search with the learned potential PET-MAD and D3 (138 atoms): 418 s on 16 vCPUs (AMD EPYC).", "r²SCAN+rVV10 potentials and edges of a bulk crystal in our DFT code, 2 runs (2 to 14 atoms): 4 to 5 s each on 16 vCPUs (AMD EPYC, Intel Xeon).", "HSE06 band edges of a bulk crystal in our DFT code, 2 runs (2 to 14 atoms): 6 to 18 s each on 16 vCPUs (AMD EPYC, Intel Xeon).", "r²SCAN+rVV10 relaxation of a slab in our DFT code, 3 runs (40 to 138 atoms): 33 to 666 s each on 16 vCPUs (AMD EPYC, Intel Xeon).", "r²SCAN+rVV10 single point of a slab in our DFT code, 3 runs (40 to 138 atoms): 22 to 367 s each on 16 vCPUs (AMD EPYC)."]}